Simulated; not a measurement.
{"series": "Adsorption of ethyl compounds, EtX, on amorphous Al₂O₃ with 7.2 OH per nm², beyond DFT", "what_changes": "the head group X", "about": "These values are gathered from the members' own records, and the series may have further members that aren't given here. A pair of members is compared in the methods that have both. The methods disagree on it if two put it in opposite orders, each by more than any stated margin, and it's otherwise too close to tell if one is within that margin. Signs are counted likewise. A percentage is null where the mean size is within the margin. Agreement between methods doesn't show that they're right.", "quantities": [{"quantity": "adsorption energy, in eV", "methods_and_checks": ["Plane-wave PAW DFT, with one adsorbate in a periodic slab's cell. A learned potential proposed the poses, r²SCAN+rVV10 relaxed the best, and the other functionals took its lowest structure, which they relaxed again on metals and left as it was elsewhere, so another form may be lower in them. Each value is for the lowest structure found in which the adsorbate stays whole, counted from the clean slab and the free adsorbate, and is negative for binding. A member that reacted in every start, or in effect in its lowest structure, is missing. Reactions weren't searched for and no barrier was calculated, so a member with no remark on a lower product may be only metastable too. Members can also differ in their cell, as each one's coverage shows, and unlike surfaces in their slab's thickness and in how fully they're ended. The methods beyond DFT are single points on r²SCAN+rVV10's structures. The RPA takes the whole slab and PBEsol's orbitals, and rSE adds renormalised single excitations. A CCSD(T)-corrected value is RPA+rSE's on the slab, or failing that r²SCAN+rVV10's, plus CCSD(T)'s difference from it on a capped cluster."], "members": [{"member": "EtOH", "note": "0.9 per nm²; O bonded to the surface's Al at 1.97 Å; counted from a metastable form of the clean slab; in r²SCAN+rVV10 its class is unchecked against measurements; in RPA+rSE its class is unchecked against measurements", "RPA+rSE": -1.13, "RPA": -0.97, "r²SCAN+rVV10": -1.16, "rev-vdW-DF2": -1.03, "RPBE-D3": -0.97, "HSE06-D3": -1.08, "ωB97M-V": -1.18}, {"member": "EtSH", "note": "0.9 per nm²; S bonded to the surface's Al at 2.56 Å; counted from a metastable form of the clean slab; in r²SCAN+rVV10 its class is unchecked against measurements; in RPA+rSE its class is unchecked against measurements", "RPA+rSE": -0.81, "RPA": -0.61, "r²SCAN+rVV10": -0.85, "rev-vdW-DF2": -0.77, "RPBE-D3": -0.8, "HSE06-D3": -0.89, "ωB97M-V": -0.86}], "agreement": {"margin": 0.05, "all methods": {"on_each_member's_sign": {"agree": 2, "disagree": 0}, "on_each_pair's_order": {"agree": 1, "disagree": 0}}, "RPA against RPA+rSE": {"on_each_member's_sign": {"agree": 2, "disagree": 0}, "on_each_pair's_order": {"agree": 1, "disagree": 0}, "mean_difference": 0.18, "mean_absolute_difference_as_percent_of_the_mean_size": 18.6, "mean_absolute_difference_in_changes_between_members_as_percent_of_their_mean_size": 12.5}, "r²SCAN+rVV10 against RPA+rSE": {"on_each_member's_sign": {"agree": 2, "disagree": 0}, "on_each_pair's_order": {"agree": 1, "disagree": 0}, "mean_difference": -0.035, "mean_absolute_difference_as_percent_of_the_mean_size": 3.6, "mean_absolute_difference_in_changes_between_members_as_percent_of_their_mean_size": 3.1}, "rev-vdW-DF2 against RPA+rSE": {"on_each_member's_sign": {"agree": 2, "disagree": 0}, "on_each_pair's_order": {"agree": 1, "disagree": 0}, "mean_difference": 0.07, "mean_absolute_difference_as_percent_of_the_mean_size": 7.2, "mean_absolute_difference_in_changes_between_members_as_percent_of_their_mean_size": 18.7}, "RPBE-D3 against RPA+rSE": {"on_each_member's_sign": {"agree": 2, "disagree": 0}, "on_each_pair's_order": {"agree": 1, "disagree": 0}, "mean_difference": 0.085, "mean_absolute_difference_as_percent_of_the_mean_size": 8.8, "mean_absolute_difference_in_changes_between_members_as_percent_of_their_mean_size": 46.9}, "HSE06-D3 against RPA+rSE": {"on_each_member's_sign": {"agree": 2, "disagree": 0}, "on_each_pair's_order": {"agree": 1, "disagree": 0}, "mean_difference": -0.015, "mean_absolute_difference_as_percent_of_the_mean_size": 6.7, "mean_absolute_difference_in_changes_between_members_as_percent_of_their_mean_size": 40.6}, "ωB97M-V against RPA+rSE": {"on_each_member's_sign": {"agree": 2, "disagree": 0}, "on_each_pair's_order": {"agree": 1, "disagree": 0}, "mean_difference": -0.05, "mean_absolute_difference_as_percent_of_the_mean_size": 5.2, "mean_absolute_difference_in_changes_between_members_as_percent_of_their_mean_size": 0.0}}}]}